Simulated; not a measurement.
{"series": "Adsorption of the hydrides of Si, P, S and Cl on bare tetragonal SrTiO₃(001), TiO₂-ended", "what_changes": "the element", "about": "These values are gathered from the members' own records, and the series may have further members that aren't given here. A pair of members is compared in the methods that have both. The methods disagree on it if two put it in opposite orders, each by more than any stated margin, and it's otherwise too close to tell if one is within that margin. Signs are counted likewise. A percentage is null where the mean size is within the margin. Agreement between methods doesn't show that they're right.", "quantities": [{"quantity": "adsorption energy, in eV", "methods_and_checks": ["Plane-wave PAW DFT, with one adsorbate in a periodic slab's cell. A learned potential proposed the poses, r²SCAN+rVV10 relaxed the best, and the other functionals took its lowest structure, which they relaxed again on metals and left as it was elsewhere, so another form may be lower in them. Each value is for the lowest structure found in which the adsorbate stays whole, counted from the clean slab and the free adsorbate, and is negative for binding. A member that reacted in every start, or in effect in its lowest structure, is missing. Reactions weren't searched for and no barrier was calculated, so a member with no remark on a lower product may be only metastable too. Members can also differ in their cell, as each one's coverage shows, and unlike surfaces in their slab's thickness and in how fully they're ended."], "members": [{"member": "SiH4", "note": "0.8 per nm²; Si bonded to the surface's O at 1.67 Å; its class is unchecked against measurements", "r²SCAN+rVV10": -1.39, "rev-vdW-DF2": -1.08, "RPBE-D3": -0.98, "HSE06-D3": -1.66, "ωB97M-V": -1.47}, {"member": "PH3", "note": "0.8 per nm²; P bonded to the surface's Ti at 2.67 Å; its class is unchecked against measurements", "r²SCAN+rVV10": -0.68, "rev-vdW-DF2": -0.61, "RPBE-D3": -0.59, "HSE06-D3": -0.83, "ωB97M-V": -0.68}, {"member": "H2S", "note": "0.8 per nm²; S bonded to the surface's Ti at 2.69 Å; its class is unchecked against measurements", "r²SCAN+rVV10": -0.68, "rev-vdW-DF2": -0.6, "RPBE-D3": -0.57, "HSE06-D3": -0.77, "ωB97M-V": -0.68}, {"member": "HCl", "note": "0.8 per nm²; no bond to the surface; the search also met a lower product of a reaction, at -1.91 eV in r²SCAN+rVV10; its class is unchecked against measurements", "r²SCAN+rVV10": -0.2, "rev-vdW-DF2": -0.16, "RPBE-D3": -0.2, "HSE06-D3": -0.24, "ωB97M-V": -0.2}], "agreement": {"margin": 0.05, "all methods": {"on_each_member's_sign": {"agree": 4, "disagree": 0}, "on_each_pair's_order": {"agree": 5, "disagree": 0, "too_close_to_tell": 1}}, "rev-vdW-DF2 against r²SCAN+rVV10": {"on_each_member's_sign": {"agree": 4, "disagree": 0}, "on_each_pair's_order": {"agree": 5, "disagree": 0, "too_close_to_tell": 1}, "mean_difference": 0.125, "mean_absolute_difference_as_percent_of_the_mean_size": 16.9, "mean_absolute_difference_in_changes_between_members_as_percent_of_their_mean_size": 23.0}, "RPBE-D3 against r²SCAN+rVV10": {"on_each_member's_sign": {"agree": 4, "disagree": 0}, "on_each_pair's_order": {"agree": 5, "disagree": 0, "too_close_to_tell": 1}, "mean_difference": 0.153, "mean_absolute_difference_as_percent_of_the_mean_size": 20.7, "mean_absolute_difference_in_changes_between_members_as_percent_of_their_mean_size": 35.0}, "HSE06-D3 against r²SCAN+rVV10": {"on_each_member's_sign": {"agree": 4, "disagree": 0}, "on_each_pair's_order": {"agree": 5, "disagree": 0, "too_close_to_tell": 1}, "mean_difference": -0.137, "mean_absolute_difference_as_percent_of_the_mean_size": 18.6, "mean_absolute_difference_in_changes_between_members_as_percent_of_their_mean_size": 21.0}, "ωB97M-V against r²SCAN+rVV10": {"on_each_member's_sign": {"agree": 4, "disagree": 0}, "on_each_pair's_order": {"agree": 5, "disagree": 0, "too_close_to_tell": 1}, "mean_difference": -0.02, "mean_absolute_difference_as_percent_of_the_mean_size": 2.7, "mean_absolute_difference_in_changes_between_members_as_percent_of_their_mean_size": 6.7}}}]}